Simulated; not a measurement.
{"formula": "Zr5Ge2Te", "space_group": "I4/mcm", "property": "plasma frequency and Fermi velocity", "method": {"name": "r²SCAN", "program": "The DFT code and BoltzTraP2 26.3.1", "known_error": "In our tests on 28 metals, its plasma frequencies missed the measured ones by 13% in the median and were mostly too high, most of all in the magnets Fe and FeSn, at 1.7 and 2.6 times the measured."}, "notes": ["BoltzTraP2 interpolated the bands from 452 irreducible k-points. The sums over the Fermi surface are at 300 K, without spin–orbit coupling. The plasma frequency is Drude's, unscreened. All electrons are taken to have one mean free path λ, which isn't calculated. Correlations that make electrons heavier are left out."], "values": {"plasma_frequency_eV": 2.48, "rms_fermi_velocity_1e5_m_per_s": 2.87, "resistivity_times_mean_free_path_1e-16_ohm_m2": 25.0, "lowest_plasma_frequency_eV": 2.2, "highest_plasma_frequency_eV": 2.6, "resistivity_times_mean_free_path_along_best_axis_1e-16_ohm_m2": 23.2, "resistivity_times_mean_free_path_along_worst_axis_1e-16_ohm_m2": 29.7}, "structure": {"cell": {"a": 7.113, "c": 12.969}, "sites": [["Zr", "4c", 0, 0, 0], ["Zr", "16l", 0.1608, 0.6608, 0.1461], ["Ge", "8h", 0.3627, 0.8627, 0], ["Te", "4a", 0, 0, 0.25]], "relaxed_in": "r²SCAN", "starting_structure": "a guess, made by putting other elements into another crystal's structure, and relaxing or resizing it with learned potentials"}, "ground_state": {"method": "r²SCAN", "program": "dft", "energy_above_hull_meV_per_atom": 0, "magnetic_order": "none"}, "notes_on_the_results": {"notes": ["The plasma frequency is 2.60 eV in the ab plane and 2.20 along c, with a root mean square of 2.48. On their own k-mesh, these sums have 0.58 states per eV and atom at the Fermi level.", "The resistivity times λ is 23.2 × 10⁻¹⁶ Ω m² in the ab plane and 29.7 along c, with a harmonic mean of 25.0."]}, "run_times": {"this_property": ["r²SCAN single point with band energies, 7 runs (16 atoms, 147 k-points): from 11 s (bands at 30 k-points) to 51 s (bands at 320 k-points) on 16 vCPUs, summing to 4.1 min.", "BoltzTraP2, band interpolation and Boltzmann transport, 4 runs (16 atoms, 10 bands): from 3 s (30 irreducible k-points) to 6 s (452 irreducible k-points) on 4 vCPUs (AMD EPYC), summing to 17 s.", "Together these used 67 vCPU-minutes."]}}